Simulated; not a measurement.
{"formula": "Ba2BiO4", "space_group": "C2", "property": "band gap", "method": {"name": "HSE06, without phonons or spin–orbit coupling, but for the values that name the coupling", "program": "dft"}, "notes": ["The change that spin–orbit coupling makes to the gap is from HSE06 made self-consistent with it.", "In our tests on 16 gaps under 4 eV, HSE06 with the coupling was 0.2 eV narrower than measured on average, and it can be 1 eV narrower in an ionic crystal.", "Coordinates of k are in the reciprocal axes of the conventional cell.", "The remaining notes are on the crystal's structure and ground state.", "The ground state's two gaps alone don't show whether spin–orbit coupling has inverted the bands."], "values": {"band_gap_eV": 0.68, "gap_type": "indirect", "valence_top_at": "zone-boundary point k = (0.5, 0.5, −0.5)", "conduction_bottom_at": "zone-boundary point k = (0.5, 0.5, 0)", "least_direct_gap_eV": 1.38, "least_direct_gap_at": "zone-boundary point k = (1, 0, −0.5)", "band_gap_with_spin_orbit_eV": 0.61, "least_direct_gap_with_spin_orbit_eV": 1.35}, "structure": {"cell": {"a": 27.573, "b": 6.209, "c": 6.211, "beta": 103}, "sites": [["Ba", "4c", 0.0516, 0, 0.2902], ["Ba", "4c", 0.0522, 0.5297, 0.8173], ["Ba", "4c", 0.1984, 0.0335, 0.4581], ["Ba", "4c", 0.1993, 0.5081, 0.9323], ["Bi", "4c", 0.125, 0.0197, 0.8742], ["Bi", "4c", 0.1251, 0.5166, 0.3774], ["O", "4c", 0.041, 0.5565, 0.2634], ["O", "4c", 0.0452, 0.9921, 0.8257], ["O", "4c", 0.1135, 0.258, 0.6217], ["O", "4c", 0.1252, 0.2604, 0.1154], ["O", "4c", 0.125, 0.7772, 0.6348], ["O", "4c", 0.1342, 0.779, 0.1231], ["O", "4c", 0.2045, 0.0532, 0.9211], ["O", "4c", 0.2112, 0.467, 0.5213]], "relaxed_in": "r²SCAN", "starting_structure": "a guess, made by putting other elements into another crystal's structure, and relaxing or resizing it with learned potentials"}, "ground_state": {"method": "r²SCAN", "program": "dft", "energy_above_hull_meV_per_atom": 0, "band_gap_eV": 0.28, "band_gap_with_spin_orbit_eV": 0.22, "magnetic_order": "none"}, "notes_on_the_results": {"notes": ["The remaining notes are on the crystal's structure and ground state.", "The crystal's relaxation began in space group P1 with 28 atoms in the primitive cell, and ended within 0.03 Å of the higher symmetry of space group C2."], "on_the_method": {"known_error": "In our tests on 27 semiconductors to which it gave under 1 eV, HSE06 missed the measured gap by 0.2 eV on average."}}, "run_times": {"this_property": ["HSE06 single point with band energies, 2 runs (28 atoms): 6.2 min (18 k-points, bands at 5 k-points) and 11 min (32 k-points, bands at 3 k-points) on 32 vCPUs (AMD EPYC).", "HSE06 single point with band energies (28 atoms, 9 k-points, bands at 5 k-points): 2.7 min on 16 vCPUs (AMD EPYC).", "HSE06+SOC single point with band energies (28 atoms, 18 k-points, bands at 5 k-points): 2.6 h on 16 vCPUs (AMD EPYC).", "Together these used 52 vCPU-hours."]}}